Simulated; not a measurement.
{"material": "Pnma SnSe(100) on F-43m ZnTe(110)", "family": "junctions of semiconductors and insulators", "design": {"substrate": "ZnTe", "film": "SnSe", "fit": 1}, "method": "One abrupt interface between two stoichiometric slabs in vacuum, at 0 K, with the film strained to the substrate. Indices are on the axes of each space group's standard setting. Each crystal was relaxed beforehand in r²SCAN+rVV10 in VASP. The learned potential PET-MAD ranked its faces and endings, and with D3 chose the arrangement, and but for magnetic metals and some other magnets set the film's thinning and inner displacements and each slab's far face, which DFT holds as they are. r²SCAN+rVV10 in our DFT code (PAW, 480 eV, dipole correction) relaxed up to 6 Å on each side of the interface, and the same atoms of each slab alone, for up to three pairs of endings. The values are those of the pair with the highest work of separation less the cost of its two cuts, which is the potential's less what the bare slabs gain in DFT. Band edges are those of the unstrained bulk crystals in HSE06, plus any spin–orbit shift from r²SCAN in VASP, lined up by the atoms' potentials in each slab's middle, and followed to the interface along any field there.", "check_against_measurements": {"summary": "The valence offsets were compared with published measurements on 103 pairs, whatever face was measured, and the conduction offsets on 40, many of them derived from measured gaps. They were 0.91 and 0.93 eV off (root mean square). Half of the valence offsets were within 0.38 eV, but 19 missed by over 1 eV, and the worst by 3.9 eV. Sorted afterwards, those with a face that is said to be made neutral by a partly filled plane, or with a warning of a field, did no better than predicting no change, and those with a gap of over 6 eV were about 1.2 eV off. The work and the dipole are unchecked. About a fifth of the library was added after this comparison: most of its magnets, ordered alloys and semimetals, every crystal of over 24 atoms, and those with Pr, Nd or a noble gas.", "properties": {"valence offset": {"bar": "missed, with a mean error in a change of 0.92 eV, against a bar of 0.35 and 1.76 for predicting no change", "least_change_taken_as_resolved": "0.95 eV"}, "conduction offset": {"bar": "missed, with a mean error in a change of 0.70 eV, against a bar of 0.35 and 1.42 for predicting no change", "least_change_taken_as_resolved": "0.95 eV"}}}, "known_limit": "Our DFT code often warns that a k-mesh, which is shifted off Γ, lacks the crystal's symmetry. For 107 bulk crystals with that warning, the HSE06 gaps were within 0.1 eV of VASP's. Its effect on the slabs is untested.", "warnings": ["Nothing tests how far the two crystals would react in time, or whether this interface could be grown. Other faces, endings or oxygen contents can give very different values."], "substrate": {"formula": "ZnTe", "space_group": "F-43m", "lattice_lengths_A": [6.085, 6.085, 6.085], "face": "(110)", "cells_in_the_ending": 1, "outer_planes_before_relaxing": "ZnTe, ZnTe at 2.2 Å", "on_the_relaxed_bare_face": "each element's outermost atom lies at a depth of 0.0 Å for Te and 0.7 Å for Zn", "hse06_gap_eV": 2.03, "r2scan_rvv10_gap_without_spin_orbit_coupling_eV": 1.83, "spin_orbit_coupling_included": true, "bare_ionisation_energy_eV": 5.37, "bare_electron_affinity_eV": 3.34}, "film": {"formula": "SnSe", "space_group": "Pnma", "lattice_lengths_A": [11.486, 4.112, 4.608], "face": "(100)", "cells_in_the_ending": 1, "outer_planes_before_relaxing": "Sn, Se at 0.3 Å, Se at 2.7 Å", "on_the_relaxed_bare_face": "each element's outermost atom lies at a depth of 0.0 Å for Sn and 0.3 Å for Se", "note": "The lattice lengths are the unstrained crystal's, and the bare levels the strained film's.", "hse06_gap_eV": 0.98, "r2scan_rvv10_gap_without_spin_orbit_coupling_eV": 0.84, "spin_orbit_coupling_included": true, "bare_ionisation_energy_eV": 4.77, "bare_electron_affinity_eV": 3.78}, "fit": "4 cells of SnSe(100) on 3 of ZnTe(110), with [010] along [1-10], in 78.6 Å² and 118 atoms; the film is strained by +4.6% and −1.0% in the plane and −0.7% along its normal", "values": {"valence_offset_eV": 0.55, "conduction_offset_eV": -0.51, "work_of_separation_J_per_m2": 0.24, "shortest_distance_across_A": 3.6, "interface_dipole_eV": -0.06, "alignment": "straddling (type I), with the lower conduction edge in SnSe and the higher valence edge in SnSe"}, "standard_errors": {}, "definitions": {"valence_offset_eV": "The film's valence edge less the substrate's.", "conduction_offset_eV": "The film's conduction edge less the substrate's.", "work_of_separation_J_per_m2": "The energy to part the interface into two relaxed slabs, with the film still strained.", "shortest_distance_across_A": "The shortest distance between an atom of the substrate and one of the film.", "interface_dipole_eV": "How far joining raises the film's levels against the substrate's, from where a common vacuum level puts them."}, "search": ["the learned potential PET-MAD, with D3's dispersion, relaxed 32 placings, and has a work of separation of 0.25 J/m² for this one", "ZnTe ends, before relaxing and in one cell of its face, in ZnTe, ZnTe at 2.2 Å", "SnSe ends, before relaxing and in one cell of its face, in Sn, Se at 0.3 Å, Se at 2.7 Å"], "other_endings": [], "bonding": "shortest distance across 3.60 Å (Se–Te, the film's atom first); contacts within 1.17 times their covalent radii and 0.7 Å of both atoms' shortest: none", "structure": {"cell_A": [[4.303, 0.0, 0.0], [0.0, 18.256, 0.0], [0.0, 0.0, 56.0]], "symbols": "Zn Te Zn Te Zn Te Zn Te Zn Te Zn Te Zn Te Zn Te Zn Te Zn Te Zn Te Zn Te Zn Te Zn Te Zn Te Zn Te Zn Te Zn Te Zn Te Zn Te Zn Te Zn Te Zn Te Zn Te Zn Te Zn Te Zn Te Sn Se Se Sn Sn Se Se Sn Sn Se Se Sn Sn Se Se Sn Sn Se Se Sn Sn Se Se Sn Sn Se Se Sn Sn Se Se Sn Sn Se Se Sn Sn Se Se Sn Sn Se Se Sn Sn Se Se Sn Sn Se Se Sn Sn Se Se Sn Sn Se Se Sn Sn Se Se Sn", "substrate_atoms": 54, "positions_from_the_learned_potential_A": [[4.3, 17.79, 8.23], [2.15, 4.4, 7.5], [2.15, 3.06, 9.77], [4.3, 1.53, 9.87], [0.0, 6.07, 12.02], [2.15, 4.55, 11.97], [2.15, 3.04, 14.14], [0.0, 1.52, 14.14], [0.0, 0.0, 16.29], [2.15, 4.56, 16.29], [2.15, 3.04, 18.44], [0.0, 1.52, 18.44], [0.0, 18.25, 20.57], [2.15, 4.55, 20.61], [2.16, 3.04, 22.8], [0.0, 1.51, 22.74], [4.3, 17.82, 24.44], [2.16, 4.44, 25.03], [4.3, 5.62, 8.23], [2.15, 10.49, 7.5], [2.15, 9.14, 9.77], [4.3, 7.61, 9.87], [0.0, 12.16, 12.02], [2.15, 10.63, 11.97], [2.15, 9.13, 14.14], [0.0, 7.61, 14.14], [0.0, 6.09, 16.29], [2.15, 10.65, 16.29], [2.15, 9.13, 18.44], [0.0, 7.61, 18.44], [0.0, 6.07, 20.57], [2.16, 10.64, 20.6], [2.16, 9.16, 22.8], [0.01, 7.64, 22.7], [0.01, 5.68, 24.37], [2.16, 10.49, 25.07], [4.3, 11.7, 8.23], [2.15, 16.57, 7.5], [2.15, 15.23, 9.77], [4.3, 13.7, 9.87], [0.0, 18.25, 12.02], [2.15, 16.72, 11.97], [2.15, 15.21, 14.14], [0.0, 13.69, 14.14], [0.0, 12.17, 16.29], [2.15, 16.73, 16.29], [2.15, 15.21, 18.44], [0.0, 13.69, 18.44], [0.01, 12.16, 20.56], [2.15, 16.73, 20.6], [2.16, 15.23, 22.78], [0.01, 13.7, 22.72], [0.01, 11.74, 24.4], [2.15, 16.54, 25.06], [2.2, 1.12, 48.5], [0.05, 2.94, 48.25], [2.2, 0.65, 45.82], [0.05, 3.41, 45.57], [2.21, 2.35, 42.76], [0.05, 5.14, 42.43], [2.21, 2.86, 40.06], [0.05, 4.63, 39.73], [2.21, 1.19, 37.05], [0.06, 2.95, 36.73], [2.21, 0.68, 34.34], [0.06, 3.48, 34.03], [2.18, 2.43, 31.23], [0.03, 5.18, 30.95], [2.18, 2.85, 28.56], [0.03, 4.67, 28.28], [2.2, 14.81, 48.5], [0.05, 16.63, 48.25], [2.2, 14.35, 45.82], [0.05, 17.1, 45.57], [2.21, 16.04, 42.76], [0.05, 0.58, 42.43], [2.21, 16.55, 40.06], [0.05, 0.06, 39.73], [2.21, 14.88, 37.05], [0.06, 16.65, 36.73], [2.21, 14.37, 34.34], [0.06, 17.17, 34.03], [2.19, 16.12, 31.32], [0.04, 0.63, 30.96], [2.19, 16.58, 28.66], [0.04, 0.12, 28.3], [2.2, 10.25, 48.5], [0.05, 12.07, 48.25], [2.2, 9.78, 45.82], [0.05, 12.54, 45.57], [2.21, 11.47, 42.76], [0.05, 14.27, 42.43], [2.21, 11.99, 40.06], [0.05, 13.75, 39.73], [2.21, 10.32, 37.05], [0.06, 12.08, 36.73], [2.21, 9.8, 34.34], [0.06, 12.6, 34.03], [2.18, 11.54, 31.21], [0.04, 14.33, 30.96], [2.19, 12.06, 28.54], [0.04, 13.89, 28.27], [2.2, 5.68, 48.5], [0.05, 7.5, 48.25], [2.2, 5.22, 45.82], [0.05, 7.98, 45.57], [2.21, 6.91, 42.76], [0.05, 9.71, 42.43], [2.21, 7.43, 40.06], [0.05, 9.19, 39.73], [2.21, 5.75, 37.05], [0.06, 7.52, 36.73], [2.21, 5.24, 34.34], [0.06, 8.04, 34.03], [2.18, 6.99, 31.14], [0.04, 9.74, 30.92], [2.19, 7.44, 28.44], [0.04, 9.28, 28.21]], "relaxed_positions_A": [[4.3, 17.79, 8.23], [2.15, 4.4, 7.5], [2.15, 3.06, 9.77], [4.3, 1.53, 9.87], [0.0, 6.07, 12.02], [2.15, 4.55, 11.97], [2.15, 3.04, 14.14], [0.0, 1.52, 14.14], [0.0, 0.0, 16.29], [2.15, 4.56, 16.29], [2.15, 3.04, 18.44], [0.0, 1.52, 18.44], [0.0, 18.25, 20.58], [2.15, 4.54, 20.61], [2.16, 3.05, 22.82], [0.0, 1.51, 22.75], [4.31, 17.82, 24.45], [2.16, 4.44, 25.04], [4.3, 5.62, 8.23], [2.15, 10.49, 7.5], [2.15, 9.14, 9.77], [4.3, 7.61, 9.87], [0.0, 12.16, 12.02], [2.15, 10.63, 11.97], [2.15, 9.13, 14.14], [0.0, 7.61, 14.14], [0.0, 6.09, 16.29], [2.15, 10.65, 16.29], [2.15, 9.13, 18.44], [0.0, 7.61, 18.44], [0.0, 6.07, 20.57], [2.16, 10.64, 20.6], [2.16, 9.18, 22.82], [0.01, 7.64, 22.7], [0.01, 5.68, 24.36], [2.16, 10.5, 25.08], [4.3, 11.7, 8.23], [2.15, 16.57, 7.5], [2.15, 15.23, 9.77], [4.3, 13.7, 9.87], [0.0, 18.25, 12.02], [2.15, 16.72, 11.97], [2.15, 15.21, 14.14], [0.0, 13.69, 14.14], [0.0, 12.17, 16.29], [2.15, 16.73, 16.29], [2.15, 15.21, 18.44], [0.0, 13.69, 18.44], [0.0, 12.16, 20.57], [2.15, 16.72, 20.6], [2.16, 15.24, 22.8], [0.01, 13.7, 22.71], [0.01, 11.74, 24.39], [2.15, 16.54, 25.07], [2.17, 1.09, 48.41], [0.03, 2.91, 48.16], [2.18, 0.62, 45.73], [0.02, 3.38, 45.48], [2.18, 2.31, 42.67], [0.03, 5.11, 42.34], [2.18, 2.83, 39.97], [0.02, 4.59, 39.64], [2.19, 1.16, 36.96], [0.03, 2.92, 36.64], [2.18, 0.64, 34.25], [0.04, 3.44, 33.94], [2.19, 2.43, 31.25], [0.03, 5.19, 30.95], [2.18, 2.86, 28.57], [0.03, 4.67, 28.29], [2.17, 14.78, 48.41], [0.03, 16.6, 48.16], [2.18, 14.31, 45.73], [0.02, 17.07, 45.48], [2.18, 16.01, 42.67], [0.03, 0.55, 42.34], [2.18, 16.52, 39.97], [0.02, 0.03, 39.64], [2.19, 14.85, 36.96], [0.03, 16.61, 36.64], [2.18, 14.33, 34.25], [0.04, 17.13, 33.94], [2.19, 16.11, 31.33], [0.04, 0.63, 30.93], [2.19, 16.59, 28.67], [0.04, 0.12, 28.29], [2.17, 10.22, 48.41], [0.03, 12.03, 48.16], [2.18, 9.75, 45.73], [0.02, 12.51, 45.48], [2.18, 11.44, 42.67], [0.03, 14.24, 42.34], [2.18, 11.96, 39.97], [0.02, 13.72, 39.64], [2.19, 10.28, 36.96], [0.03, 12.05, 36.64], [2.18, 9.77, 34.25], [0.04, 12.57, 33.94], [2.19, 11.55, 31.23], [0.04, 14.32, 30.94], [2.19, 12.07, 28.56], [0.04, 13.88, 28.27], [2.17, 5.65, 48.41], [0.03, 7.47, 48.16], [2.18, 5.19, 45.73], [0.02, 7.94, 45.48], [2.18, 6.88, 42.67], [0.03, 9.68, 42.34], [2.18, 7.39, 39.97], [0.02, 9.16, 39.64], [2.19, 5.72, 36.96], [0.03, 7.49, 36.64], [2.18, 5.21, 34.25], [0.04, 8.01, 33.94], [2.18, 7.0, 31.16], [0.04, 9.74, 30.92], [2.18, 7.45, 28.46], [0.03, 9.28, 28.24]], "largest_force_eV_per_A": 0.015}, "run_times": ["structure search with the learned potential PET-MAD and D3 (118 atoms): 193 s on 16 vCPUs (AMD EPYC).", "r²SCAN+rVV10 potentials and edges of a bulk crystal in our DFT code, 2 runs (2 to 8 atoms): 4 to 18 s each on 16 vCPUs (AMD EPYC).", "HSE06 band edges of a bulk crystal in our DFT code, 2 runs (2 to 8 atoms): 15 to 26 s each on 16 vCPUs (AMD EPYC, Intel Xeon).", "r²SCAN+rVV10 relaxation of a slab in our DFT code, 3 runs (54 to 118 atoms): 47 to 379 s each on 16 vCPUs (AMD EPYC).", "r²SCAN+rVV10 single point of a slab in our DFT code, 3 runs (54 to 118 atoms): 43 to 245 s each on 16 vCPUs (AMD EPYC)."]}